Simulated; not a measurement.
{"formula": "IrPt5", "space_group": "Cmmm", "property": "plasma frequency and Fermi velocity", "method": {"name": "r²SCAN", "program": "The DFT code and BoltzTraP2 26.3.1", "known_error": "In our tests on 28 metals, its plasma frequencies missed the measured ones by 13% in the median and were mostly too high, most of all in the magnets Fe and FeSn, at 1.7 and 2.6 times the measured."}, "notes": ["BoltzTraP2 interpolated the bands from 13782 irreducible k-points. The sums over the Fermi surface are at 300 K, without spin–orbit coupling. The plasma frequency is Drude's, unscreened. All electrons are taken to have one mean free path λ, which isn't calculated. Correlations that make electrons heavier are left out."], "structure": {"cell": {"a": 3.919, "b": 11.806, "c": 3.917}, "sites": [["Ir", "2a", 0, 0, 0], ["Pt", "2c", 0.5, 0, 0.5], ["Pt", "4i", 0, 0.3344, 0], ["Pt", "4j", 0, 0.1638, 0.5]], "relaxed_in": "r²SCAN", "starting_structure": "a guess, made by putting other elements into a known structure and scaling its cell"}, "values": {"plasma_frequency_eV": 6.71, "rms_fermi_velocity_1e5_m_per_s": 4.03, "resistivity_times_mean_free_path_1e-16_ohm_m2": 5.03, "lowest_plasma_frequency_eV": 6.44, "highest_plasma_frequency_eV": 7.12, "resistivity_times_mean_free_path_along_best_axis_1e-16_ohm_m2": 4.38, "resistivity_times_mean_free_path_along_worst_axis_1e-16_ohm_m2": 5.7}, "ground_state": {"method": "r²SCAN", "program": "dft", "energy_above_hull_meV_per_atom": 55, "magnetic_order": "none"}, "notes_on_the_results": {"notes": ["The plasma frequency is 7.12 eV along a, 6.55 along c and 6.44 along b, with a root mean square of 6.71. On their own k-mesh, these sums have 1.60 states per eV and atom at the Fermi level.", "The resistivity times λ is 4.38 × 10⁻¹⁶ Ω m² along a, 5.18 along c and 5.70 along b, with a harmonic mean of 5.03."]}, "run_times": {"this_property": ["r²SCAN single point with band energies, 6 runs (6 atoms, 480 k-points): from 17 s (bands at 149 k-points) to 29 s (bands at 320 k-points) on 4 vCPUs (AMD EPYC), summing to 2.4 min.", "r²SCAN single point with band energies, 19 runs (6 atoms, 480 k-points): from 9 s (bands at 375 k-points) to 17 s (bands at 1,312 k-points) on 16 vCPUs (AMD EPYC), summing to 4.5 min.", "BoltzTraP2, band interpolation and Boltzmann transport, 4 runs (6 atoms, 10 bands): from 9 s (149 irreducible k-points) to 52 s (2,448 irreducible k-points) on 4 vCPUs (AMD EPYC), summing to 84 s.", "BoltzTraP2, band interpolation and Boltzmann transport, 2 runs (6 atoms, 10 bands): 2.8 min (6,562 irreducible k-points) and 13 min (13,782 irreducible k-points) on 32 vCPUs.", "Together these used 9.6 vCPU-hours."]}}